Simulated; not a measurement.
{"material": "C2/m As₂Te₃(001) on I-42d AgInTe₂(110)", "family": "junctions of semiconductors and insulators", "design": {"substrate": "AgInTe2", "film": "As2Te3", "fit": 1}, "method": "One abrupt interface between two stoichiometric slabs in vacuum, at 0 K, with the film strained to the substrate. Indices are on the axes of each space group's standard setting. Each crystal was relaxed beforehand in r²SCAN+rVV10 in VASP. The learned potential PET-MAD ranked its faces and endings, and with D3 chose the arrangement, and but for magnetic metals and some other magnets set the film's thinning and inner displacements and each slab's far face, which DFT holds as they are. r²SCAN+rVV10 in our DFT code (PAW, 480 eV, dipole correction) relaxed up to 6 Å on each side of the interface, and the same atoms of each slab alone, for up to three pairs of endings. The values are those of the pair with the highest work of separation less the cost of its two cuts, which is the potential's less what the bare slabs gain in DFT. Band edges are those of the unstrained bulk crystals in HSE06, plus any spin–orbit shift from r²SCAN in VASP, lined up by the atoms' potentials in each slab's middle, and followed to the interface along any field there.", "check_against_measurements": {"summary": "The valence offsets were compared with published measurements on 103 pairs, whatever face was measured, and the conduction offsets on 40, many of them derived from measured gaps. They were 0.91 and 0.93 eV off (root mean square). Half of the valence offsets were within 0.38 eV, but 19 missed by over 1 eV, and the worst by 3.9 eV. Sorted afterwards, those with a face that is said to be made neutral by a partly filled plane, or with a warning of a field, did no better than predicting no change, and those with a gap of over 6 eV were about 1.2 eV off. The work and the dipole are unchecked. About a fifth of the library was added after this comparison: most of its magnets, ordered alloys and semimetals, every crystal of over 24 atoms, and those with Pr, Nd or a noble gas.", "properties": {"valence offset": {"bar": "missed, with a mean error in a change of 0.92 eV, against a bar of 0.35 and 1.76 for predicting no change", "least_change_taken_as_resolved": "0.95 eV"}, "conduction offset": {"bar": "missed, with a mean error in a change of 0.70 eV, against a bar of 0.35 and 1.42 for predicting no change", "least_change_taken_as_resolved": "0.95 eV"}}}, "known_limit": "Our DFT code often warns that a k-mesh, which is shifted off Γ, lacks the crystal's symmetry. For 107 bulk crystals with that warning, the HSE06 gaps were within 0.1 eV of VASP's. Its effect on the slabs is untested.", "warnings": ["Spin–orbit coupling may close or invert As₂Te₃'s gap, which these edges don't allow for, so they may be out by a few tenths of an eV.", "Nothing tests how far the two crystals would react in time, or whether this interface could be grown. Other faces, endings or oxygen contents can give very different values."], "substrate": {"formula": "AgInTe2", "space_group": "I-42d", "lattice_lengths_A": [6.496, 6.496, 12.691], "face": "(110)", "cells_in_the_ending": 1, "outer_planes_before_relaxing": "AgInTe₂, AgInTe₂ at 2.3 Å", "on_the_relaxed_bare_face": "each element's outermost atom lies at a depth of 0.0 Å for Te, 1.2 Å for In and 1.2 Å for Ag", "hse06_gap_eV": 0.8, "r2scan_rvv10_gap_without_spin_orbit_coupling_eV": 0.55, "spin_orbit_coupling_included": true, "bare_ionisation_energy_eV": 5.24, "bare_electron_affinity_eV": 4.44}, "film": {"formula": "As2Te3", "space_group": "C2/m", "lattice_lengths_A": [14.653, 4.022, 10.022], "face": "(001)", "cells_in_the_ending": 1, "outer_planes_before_relaxing": "As, Te at 1.0 Å, Te at 1.5 Å, As at 3.0 Å", "on_the_relaxed_bare_face": "each element's outermost atom lies at a depth of 0.0 Å for As and 0.9 Å for Te", "note": "The lattice lengths are the unstrained crystal's, and the bare levels the strained film's.", "hse06_gap_eV": 0.67, "r2scan_rvv10_gap_without_spin_orbit_coupling_eV": 0.57, "spin_orbit_coupling_included": true, "bare_ionisation_energy_eV": 4.81, "bare_electron_affinity_eV": 4.15}, "fit": "2 cells of As₂Te₃(001) on 1 of AgInTe₂(110), with [010] along [1-11], in 58.3 Å² and 100 atoms; the film is strained by +3.5% and −4.4% in the plane and +1.4% along its normal", "values": {"valence_offset_eV": 0.24, "conduction_offset_eV": 0.1, "work_of_separation_J_per_m2": 0.3, "shortest_distance_across_A": 2.87, "interface_dipole_eV": -0.19, "alignment": "between types I and II, as the two conduction edges are nearly level"}, "standard_errors": {}, "definitions": {"valence_offset_eV": "The film's valence edge less the substrate's.", "conduction_offset_eV": "The film's conduction edge less the substrate's.", "work_of_separation_J_per_m2": "The energy to part the interface into two relaxed slabs, with the film still strained.", "shortest_distance_across_A": "The shortest distance between an atom of the substrate and one of the film.", "interface_dipole_eV": "How far joining raises the film's levels against the substrate's, from where a common vacuum level puts them."}, "search": ["the learned potential PET-MAD, with D3's dispersion, relaxed 32 placings, and has a work of separation of 0.34 J/m² for this one", "AgInTe₂ ends, before relaxing and in one cell of its face, in AgInTe₂, AgInTe₂ at 2.3 Å", "As₂Te₃ ends, before relaxing and in one cell of its face, in As, Te at 1.0 Å, Te at 1.5 Å, As at 3.0 Å"], "other_endings": [], "bonding": "shortest distance across 2.87 Å (As–In, the film's atom first); contacts within 1.17 times their covalent radii and 0.7 Å of both atoms' shortest: As–In 1.7 per nm² at 2.87 Å", "structure": {"cell_A": [[7.834, 0.0, 0.0], [-2.446, 7.442, 0.0], [0.0, 0.0, 67.2]], "symbols": "Te Ag In Te Te Ag In Te Te Ag In Te Te Ag In Te Te Ag In Te Te Ag In Te Te Ag In Te Te Ag In Te Te Ag In Te Te Ag In Te As Te Te As Te Te As Te Te As As Te Te As Te Te As Te Te As As Te Te As Te Te As Te Te As As Te Te As Te Te As Te Te As As Te Te As Te Te As Te Te As As Te Te As Te Te As Te Te As", "substrate_atoms": 40, "positions_from_the_learned_potential_A": [[3.86, 2.85, 7.84], [3.36, 0.16, 8.59], [6.21, 4.16, 8.54], [-1.25, 6.55, 7.34], [2.86, 6.51, 10.18], [-2.17, 7.15, 9.86], [2.59, 3.72, 10.17], [0.02, 2.61, 10.17], [-1.17, 6.5, 12.4], [-1.22, 3.72, 12.42], [3.92, 0.0, 12.42], [3.99, 2.81, 12.44], [0.07, 2.81, 14.7], [2.69, 3.72, 14.71], [0.0, 0.0, 14.71], [2.74, 6.5, 14.73], [3.97, 2.77, 16.99], [3.92, 0.0, 17.01], [-1.22, 3.72, 17.01], [-1.15, 6.53, 17.03], [2.77, 6.53, 19.29], [0.0, 0.0, 19.31], [2.69, 3.72, 19.31], [0.05, 2.77, 19.33], [-1.17, 6.5, 21.59], [-1.22, 3.72, 21.61], [3.92, 0.0, 21.61], [3.99, 2.81, 21.62], [0.07, 2.81, 23.88], [2.69, 3.72, 23.9], [0.0, 0.0, 23.9], [2.74, 6.5, 23.92], [3.91, 2.78, 26.22], [1.75, 7.4, 26.34], [6.54, 3.74, 26.15], [-1.04, 6.52, 26.17], [2.34, 6.67, 28.92], [4.64, 7.15, 27.67], [2.38, 4.04, 28.18], [0.02, 2.51, 28.31], [6.05, 4.82, 59.86], [2.1, 7.26, 58.95], [4.1, 3.7, 58.41], [4.04, 6.44, 56.97], [6.4, 1.46, 55.85], [2.09, 5.4, 55.18], [4.46, 0.43, 54.05], [4.35, 3.17, 52.59], [3.96, 7.03, 52.1], [6.33, 2.04, 51.08], [2.11, 5.54, 49.75], [4.46, 0.55, 48.75], [4.08, 4.43, 48.24], [3.97, 7.18, 46.78], [6.33, 2.26, 45.72], [2.02, 6.17, 45.0], [4.4, 1.25, 43.92], [4.3, 3.99, 42.45], [6.35, 0.41, 41.97], [6.27, 2.86, 40.95], [2.05, 6.37, 39.62], [4.41, 1.37, 38.62], [4.03, 5.25, 38.11], [6.36, 0.56, 36.65], [6.29, 3.04, 35.52], [1.95, 6.94, 34.91], [4.36, 2.0, 33.77], [4.29, 4.71, 32.44], [6.29, 1.15, 31.8], [6.25, 3.55, 30.74], [2.14, 4.82, 59.86], [-1.81, 7.26, 58.95], [0.19, 3.7, 58.41], [0.12, 6.44, 56.97], [2.49, 1.46, 55.85], [6.01, 5.4, 55.18], [0.54, 0.43, 54.05], [0.43, 3.17, 52.59], [0.04, 7.03, 52.1], [2.41, 2.04, 51.08], [-1.81, 5.54, 49.75], [0.54, 0.55, 48.75], [0.16, 4.43, 48.24], [0.05, 7.18, 46.78], [2.42, 2.26, 45.72], [-1.9, 6.17, 45.0], [0.49, 1.25, 43.92], [0.38, 3.99, 42.45], [2.43, 0.41, 41.97], [2.36, 2.86, 40.95], [-1.86, 6.37, 39.62], [0.49, 1.37, 38.62], [0.11, 5.25, 38.11], [2.44, 0.56, 36.65], [2.37, 3.03, 35.56], [-1.96, 6.97, 34.86], [0.43, 1.99, 33.7], [0.39, 4.69, 32.12], [2.37, 1.04, 31.8], [2.5, 3.49, 30.97]], "relaxed_positions_A": [[3.86, 2.85, 7.84], [3.36, 0.16, 8.59], [6.21, 4.16, 8.54], [-1.25, 6.55, 7.34], [2.86, 6.51, 10.18], [-2.17, 7.15, 9.86], [2.59, 3.72, 10.17], [0.02, 2.61, 10.17], [-1.17, 6.5, 12.4], [-1.22, 3.72, 12.42], [3.92, 0.0, 12.42], [3.99, 2.81, 12.44], [0.07, 2.81, 14.7], [2.69, 3.72, 14.71], [0.0, 0.0, 14.71], [2.74, 6.5, 14.73], [3.97, 2.77, 16.99], [3.92, 0.0, 17.01], [-1.22, 3.72, 17.01], [-1.15, 6.53, 17.03], [2.77, 6.53, 19.29], [0.0, 0.0, 19.31], [2.69, 3.72, 19.31], [0.05, 2.77, 19.33], [-1.17, 6.5, 21.59], [-1.22, 3.72, 21.61], [3.92, 0.0, 21.61], [3.99, 2.81, 21.62], [0.07, 2.81, 23.88], [2.69, 3.72, 23.9], [0.0, 0.0, 23.9], [2.74, 6.5, 23.92], [3.93, 2.77, 26.2], [1.75, 7.4, 26.33], [6.56, 3.73, 26.17], [-1.05, 6.52, 26.17], [2.36, 6.66, 28.89], [4.66, 7.23, 27.68], [2.4, 4.04, 28.17], [0.04, 2.51, 28.32], [6.05, 4.9, 59.86], [2.1, 7.34, 58.95], [4.1, 3.78, 58.42], [4.04, 6.52, 56.98], [6.4, 1.54, 55.86], [2.09, 5.48, 55.19], [4.46, 0.51, 54.06], [4.35, 3.25, 52.59], [3.96, 7.11, 52.1], [6.33, 2.12, 51.09], [2.11, 5.62, 49.76], [4.46, 0.63, 48.76], [4.08, 4.51, 48.24], [3.97, 7.26, 46.79], [6.33, 2.34, 45.73], [2.02, 6.25, 45.01], [4.4, 1.33, 43.93], [4.29, 4.07, 42.46], [6.35, 0.49, 41.97], [6.27, 2.94, 40.96], [2.05, 6.45, 39.62], [4.41, 1.45, 38.63], [4.03, 5.33, 38.11], [6.36, 0.64, 36.66], [6.31, 3.07, 35.44], [1.94, 6.98, 34.94], [4.37, 1.99, 33.76], [4.3, 4.71, 32.47], [6.3, 1.12, 31.81], [6.21, 3.54, 30.79], [2.13, 4.9, 59.86], [-1.81, 7.34, 58.95], [0.19, 3.78, 58.42], [0.12, 6.52, 56.98], [2.48, 1.54, 55.86], [6.01, 5.48, 55.19], [0.54, 0.51, 54.06], [0.43, 3.25, 52.59], [0.04, 7.11, 52.1], [2.41, 2.12, 51.09], [-1.81, 5.62, 49.76], [0.54, 0.63, 48.76], [0.16, 4.51, 48.24], [0.05, 7.26, 46.79], [2.42, 2.34, 45.73], [-1.9, 6.25, 45.01], [0.48, 1.33, 43.93], [0.38, 4.07, 42.46], [2.43, 0.49, 41.97], [2.36, 2.94, 40.96], [-1.86, 6.45, 39.62], [0.49, 1.45, 38.63], [0.11, 5.33, 38.11], [2.44, 0.64, 36.66], [2.39, 3.08, 35.51], [-1.97, 7.0, 34.9], [0.44, 1.96, 33.69], [0.39, 4.66, 32.13], [2.39, 1.01, 31.78], [2.48, 3.46, 30.97]], "largest_force_eV_per_A": 0.014}, "run_times": ["structure search with the learned potential PET-MAD and D3 (100 atoms): 177 s on 16 vCPUs (AMD EPYC).", "r²SCAN+rVV10 potentials and edges of a bulk crystal in our DFT code, 2 runs (8 to 10 atoms): 6 s each on 16 vCPUs (AMD EPYC).", "HSE06 band edges of a bulk crystal in our DFT code, 2 runs (8 to 10 atoms): 16 to 19 s each on 16 vCPUs (AMD EPYC).", "r²SCAN+rVV10 relaxation of a slab in our DFT code, 3 runs (40 to 100 atoms): 75 to 267 s each on 16 vCPUs (AMD EPYC, Intel Xeon).", "r²SCAN+rVV10 single point of a slab in our DFT code, 3 runs (40 to 100 atoms): 38 to 256 s each on 16 vCPUs (AMD EPYC)."]}